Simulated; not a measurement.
{"series": "Selective deposition: Ru(chd)(CO)₃ [tricarbonyl(1,3-cyclohexadiene)ruthenium] on a layer of SiMe₂(NMe₂)₂ [bis(dimethylamino)dimethylsilane] on each surface", "what_changes": "the surface", "about": "These values are gathered from the members' own records, and the series may have further members that aren't given here. A pair of members is compared in the methods that have both. The methods disagree on it if two put it in opposite orders, each by more than any stated margin, and it's otherwise too close to tell if one is within that margin. Signs are counted likewise. A percentage is null where the mean size is within the margin. Agreement between methods doesn't show that they're right.", "quantities": [{"quantity": "the whole precursor's adsorption energy on the full layer, in eV", "methods_and_checks": ["Plane-wave PAW DFT on slabs in the DFT code. Learned potentials proposed the structures, r²SCAN+rVV10 converged them, and any other method is a single point on those. Energies have no zero-point terms. Each member has the fastest of its searched reactions, by transition-state theory at 250 °C and 10 Pa, so the sort can change along the series. A product can fall back until its by-product leaves, or until a further step uses it up, which is assumed to take a second. An H atom that splits off an arriving molecule on a metal is assumed not to return. The layer is one packing in a small periodic cell, on an ideal slab, and a missing molecule repeats in every cell. A real layer has a range of gaps, and boundaries and dirt, and can spread aside to make room. A co-reactant can also change it, as by hydrolysing a silane's remaining ligands. So these numbers don't say whether a real film grows. No barrier in a layer has been checked against a measurement. Forty cases on layers were searched again, from another seed and with twice the effort. In r²SCAN+rVV10, 76 bound states moved by 0.06 eV on average (5% of the binding), and three were lower by 0.2 to 0.9 eV. 126 reactions' tops moved by 0.15 eV (13% of their mean distance from the gas's level): 12 were lower by 0.2 to 1.3 eV, and 14 higher by 0.2 to 1.0. So the fastest rate at 250 °C moved over a hundredfold on 17 of 75 faces. Both searches share their potentials and their rules for sites, and can miss the same path. These are calculated steps on ideal slabs, and no forecast of whether or where a film grows, even where the methods agree. A rule that we built on such steps called 22 of 50 published cases of selective deposition rightly (44%), where always saying “no selectivity” gets 25."], "members": [{"member": "amorphous SiO₂ with 4.1 OH per nm²", "r²SCAN+rVV10": -0.74, "rev-vdW-DF2": -0.68, "optB88-vdW": -0.99, "HSE06-D3(BJ)": -0.79, "ωB97M-V": -0.81}, {"member": "bare Ru(0001)", "note": "It binds more strongly beyond a barrier to its entry.", "r²SCAN+rVV10": -0.59, "rev-vdW-DF2": -0.49, "optB88-vdW": -0.72}, {"member": "bare TiN(100)", "r²SCAN+rVV10": -0.97, "rev-vdW-DF2": -0.43, "optB88-vdW": -0.82}, {"member": "methylated amorphous SiO₂ (a model of SiOCH), with 2.8 Si–CH₃ and 1.4 OH per nm²", "r²SCAN+rVV10": -0.63, "rev-vdW-DF2": -0.55, "optB88-vdW": -0.83, "HSE06-D3(BJ)": -0.7, "ωB97M-V": -0.7}], "agreement": {"margin": 0.1, "all methods": {"on_each_member's_sign": {"agree": 4, "disagree": 0}, "on_each_pair's_order": {"agree": 1, "disagree": 2, "too_close_to_tell": 3}}, "rev-vdW-DF2 against r²SCAN+rVV10": {"on_each_member's_sign": {"agree": 4, "disagree": 0}, "on_each_pair's_order": {"agree": 2, "disagree": 2, "too_close_to_tell": 2}, "mean_difference": 0.195, "mean_absolute_difference_as_percent_of_the_mean_size": 26.6, "mean_absolute_difference_in_changes_between_members_as_percent_of_their_mean_size": 116.8}, "optB88-vdW against r²SCAN+rVV10": {"on_each_member's_sign": {"agree": 4, "disagree": 0}, "on_each_pair's_order": {"agree": 2, "disagree": 1, "too_close_to_tell": 3}, "mean_difference": -0.107, "mean_absolute_difference_as_percent_of_the_mean_size": 24.9, "mean_absolute_difference_in_changes_between_members_as_percent_of_their_mean_size": 101.6}, "HSE06-D3(BJ) against r²SCAN+rVV10": {"on_each_member's_sign": {"agree": 2, "disagree": 0}, "on_each_pair's_order": {"agree": 0, "disagree": 0, "too_close_to_tell": 1}, "mean_difference": -0.06, "mean_absolute_difference_as_percent_of_the_mean_size": 8.8, "mean_absolute_difference_in_changes_between_members_as_percent_of_their_mean_size": 18.2}, "ωB97M-V against r²SCAN+rVV10": {"on_each_member's_sign": {"agree": 2, "disagree": 0}, "on_each_pair's_order": {"agree": 1, "disagree": 0}, "mean_difference": -0.07, "mean_absolute_difference_as_percent_of_the_mean_size": 10.2, "mean_absolute_difference_in_changes_between_members_as_percent_of_their_mean_size": 0.0}}}, {"quantity": "the energy of the fastest reaction's top on the full layer, from the reactants, in eV", "methods_and_checks": ["Plane-wave PAW DFT on slabs in the DFT code. Learned potentials proposed the structures, r²SCAN+rVV10 converged them, and any other method is a single point on those. Energies have no zero-point terms. Each member has the fastest of its searched reactions, by transition-state theory at 250 °C and 10 Pa, so the sort can change along the series. A product can fall back until its by-product leaves, or until a further step uses it up, which is assumed to take a second. An H atom that splits off an arriving molecule on a metal is assumed not to return. The layer is one packing in a small periodic cell, on an ideal slab, and a missing molecule repeats in every cell. A real layer has a range of gaps, and boundaries and dirt, and can spread aside to make room. A co-reactant can also change it, as by hydrolysing a silane's remaining ligands. So these numbers don't say whether a real film grows. No barrier in a layer has been checked against a measurement. Forty cases on layers were searched again, from another seed and with twice the effort. In r²SCAN+rVV10, 76 bound states moved by 0.06 eV on average (5% of the binding), and three were lower by 0.2 to 0.9 eV. 126 reactions' tops moved by 0.15 eV (13% of their mean distance from the gas's level): 12 were lower by 0.2 to 1.3 eV, and 14 higher by 0.2 to 1.0. So the fastest rate at 250 °C moved over a hundredfold on 17 of 75 faces. Both searches share their potentials and their rules for sites, and can miss the same path. These are calculated steps on ideal slabs, and no forecast of whether or where a film grows, even where the methods agree. A rule that we built on such steps called 22 of 50 published cases of selective deposition rightly (44%), where always saying “no selectivity” gets 25."], "members": [{"member": "amorphous SiO₂ with 4.1 OH per nm²", "note": "[C₄H₁₂NSi]* + Ru(chd)(CO)₃ → [C₄H₁₂NSi]Ru(chd)(CO)₂* + CO, where the inhibitor's group is in square brackets.", "r²SCAN+rVV10": 1.22, "rev-vdW-DF2": 1.27, "optB88-vdW": 1.02, "HSE06-D3(BJ)": 1.29, "ωB97M-V": 1.08}, {"member": "bare Ru(0001)", "note": "Ru(chd)(CO)₃ → C₉H₇O₃Ru* + H*, by C–H scission. Somewhere on its path inhibitors have moved across the face, with no barrier calculated for that.", "r²SCAN+rVV10": 0.39, "rev-vdW-DF2": 0.65, "optB88-vdW": 0.54}, {"member": "bare TiN(100)", "note": "[C₂H₆N]* + Ru(chd)(CO)₃ → [C₂H₆N]Ru(chd)(CO)₂* + CO, where the inhibitor's group is in square brackets. Its top is a constrained structure, and no saddle.", "r²SCAN+rVV10": 1.45, "rev-vdW-DF2": 1.66, "optB88-vdW": 1.34}, {"member": "methylated amorphous SiO₂ (a model of SiOCH), with 2.8 Si–CH₃ and 1.4 OH per nm²", "note": "[C₄H₁₂NSi]* + Ru(chd)(CO)₃ → [C₄H₁₂NSi]Ru(chd)(CO)₂* + CO, where the inhibitor's group is in square brackets.", "r²SCAN+rVV10": 1.28, "rev-vdW-DF2": 1.31, "optB88-vdW": 1.04, "HSE06-D3(BJ)": 1.27, "ωB97M-V": 1.11}], "agreement": {"margin": 0.1, "all methods": {"on_each_member's_sign": {"agree": 4, "disagree": 0}, "on_each_pair's_order": {"agree": 5, "disagree": 0, "too_close_to_tell": 1}}, "rev-vdW-DF2 against r²SCAN+rVV10": {"on_each_member's_sign": {"agree": 4, "disagree": 0}, "on_each_pair's_order": {"agree": 5, "disagree": 0, "too_close_to_tell": 1}, "mean_difference": 0.138, "mean_absolute_difference_as_percent_of_the_mean_size": 12.7, "mean_absolute_difference_in_changes_between_members_as_percent_of_their_mean_size": 26.2}, "optB88-vdW against r²SCAN+rVV10": {"on_each_member's_sign": {"agree": 4, "disagree": 0}, "on_each_pair's_order": {"agree": 5, "disagree": 0, "too_close_to_tell": 1}, "mean_difference": -0.1, "mean_absolute_difference_as_percent_of_the_mean_size": 16.1, "mean_absolute_difference_in_changes_between_members_as_percent_of_their_mean_size": 38.9}, "HSE06-D3(BJ) against r²SCAN+rVV10": {"on_each_member's_sign": {"agree": 2, "disagree": 0}, "on_each_pair's_order": {"agree": 0, "disagree": 0, "too_close_to_tell": 1}, "mean_difference": 0.03, "mean_absolute_difference_as_percent_of_the_mean_size": 3.2, "mean_absolute_difference_in_changes_between_members_as_percent_of_their_mean_size": null}, "ωB97M-V against r²SCAN+rVV10": {"on_each_member's_sign": {"agree": 2, "disagree": 0}, "on_each_pair's_order": {"agree": 0, "disagree": 0, "too_close_to_tell": 1}, "mean_difference": -0.155, "mean_absolute_difference_as_percent_of_the_mean_size": 12.4, "mean_absolute_difference_in_changes_between_members_as_percent_of_their_mean_size": null}}}, {"quantity": "the whole precursor's adsorption energy on the layer with one molecule missing, in eV", "methods_and_checks": ["Plane-wave PAW DFT on slabs in the DFT code. Learned potentials proposed the structures, r²SCAN+rVV10 converged them, and any other method is a single point on those. Energies have no zero-point terms. Each member has the fastest of its searched reactions, by transition-state theory at 250 °C and 10 Pa, so the sort can change along the series. A product can fall back until its by-product leaves, or until a further step uses it up, which is assumed to take a second. An H atom that splits off an arriving molecule on a metal is assumed not to return. The layer is one packing in a small periodic cell, on an ideal slab, and a missing molecule repeats in every cell. A real layer has a range of gaps, and boundaries and dirt, and can spread aside to make room. A co-reactant can also change it, as by hydrolysing a silane's remaining ligands. So these numbers don't say whether a real film grows. No barrier in a layer has been checked against a measurement. Forty cases on layers were searched again, from another seed and with twice the effort. In r²SCAN+rVV10, 76 bound states moved by 0.06 eV on average (5% of the binding), and three were lower by 0.2 to 0.9 eV. 126 reactions' tops moved by 0.15 eV (13% of their mean distance from the gas's level): 12 were lower by 0.2 to 1.3 eV, and 14 higher by 0.2 to 1.0. So the fastest rate at 250 °C moved over a hundredfold on 17 of 75 faces. Both searches share their potentials and their rules for sites, and can miss the same path. These are calculated steps on ideal slabs, and no forecast of whether or where a film grows, even where the methods agree. A rule that we built on such steps called 22 of 50 published cases of selective deposition rightly (44%), where always saying “no selectivity” gets 25."], "members": [{"member": "amorphous SiO₂ with 4.1 OH per nm²", "r²SCAN+rVV10": -0.71, "rev-vdW-DF2": -0.63, "optB88-vdW": -0.93, "HSE06-D3(BJ)": -0.75, "ωB97M-V": -0.77}, {"member": "bare Ru(0001)", "r²SCAN+rVV10": -3.84, "rev-vdW-DF2": -3.21, "optB88-vdW": -3.03}, {"member": "bare TiN(100)", "r²SCAN+rVV10": -1.12, "rev-vdW-DF2": -0.86, "optB88-vdW": -1.13}], "agreement": {"margin": 0.1, "all methods": {"on_each_member's_sign": {"agree": 3, "disagree": 0}, "on_each_pair's_order": {"agree": 3, "disagree": 0}}, "rev-vdW-DF2 against r²SCAN+rVV10": {"on_each_member's_sign": {"agree": 3, "disagree": 0}, "on_each_pair's_order": {"agree": 3, "disagree": 0}, "mean_difference": 0.323, "mean_absolute_difference_as_percent_of_the_mean_size": 17.1, "mean_absolute_difference_in_changes_between_members_as_percent_of_their_mean_size": 17.6}, "optB88-vdW against r²SCAN+rVV10": {"on_each_member's_sign": {"agree": 3, "disagree": 0}, "on_each_pair's_order": {"agree": 3, "disagree": 0}, "mean_difference": 0.193, "mean_absolute_difference_as_percent_of_the_mean_size": 18.3, "mean_absolute_difference_in_changes_between_members_as_percent_of_their_mean_size": 32.9}}}, {"quantity": "the energy of the fastest reaction's top on the layer with one molecule missing, from the reactants, in eV", "methods_and_checks": ["Plane-wave PAW DFT on slabs in the DFT code. Learned potentials proposed the structures, r²SCAN+rVV10 converged them, and any other method is a single point on those. Energies have no zero-point terms. Each member has the fastest of its searched reactions, by transition-state theory at 250 °C and 10 Pa, so the sort can change along the series. A product can fall back until its by-product leaves, or until a further step uses it up, which is assumed to take a second. An H atom that splits off an arriving molecule on a metal is assumed not to return. The layer is one packing in a small periodic cell, on an ideal slab, and a missing molecule repeats in every cell. A real layer has a range of gaps, and boundaries and dirt, and can spread aside to make room. A co-reactant can also change it, as by hydrolysing a silane's remaining ligands. So these numbers don't say whether a real film grows. No barrier in a layer has been checked against a measurement. Forty cases on layers were searched again, from another seed and with twice the effort. In r²SCAN+rVV10, 76 bound states moved by 0.06 eV on average (5% of the binding), and three were lower by 0.2 to 0.9 eV. 126 reactions' tops moved by 0.15 eV (13% of their mean distance from the gas's level): 12 were lower by 0.2 to 1.3 eV, and 14 higher by 0.2 to 1.0. So the fastest rate at 250 °C moved over a hundredfold on 17 of 75 faces. Both searches share their potentials and their rules for sites, and can miss the same path. These are calculated steps on ideal slabs, and no forecast of whether or where a film grows, even where the methods agree. A rule that we built on such steps called 22 of 50 published cases of selective deposition rightly (44%), where always saying “no selectivity” gets 25."], "members": [{"member": "amorphous SiO₂ with 4.1 OH per nm²", "note": "Ru(chd)(CO)₃ → Ru(chd)(CO)₂* + CO.", "r²SCAN+rVV10": 0.97, "rev-vdW-DF2": 1.02, "optB88-vdW": 0.58, "HSE06-D3(BJ)": 0.84, "ωB97M-V": 0.65}, {"member": "bare Ru(0001)", "note": "Ru(chd)(CO)₃ → Ru(chd)(CO)₂* + CO*.", "r²SCAN+rVV10": -3.83, "rev-vdW-DF2": -3.19, "optB88-vdW": -3.02}, {"member": "bare TiN(100)", "note": "Ru(chd)(CO)₃ → Ru(chd)(CO)₂* + CO*. It rises to its products."}], "agreement": {"margin": 0.1, "all methods": {"on_each_member's_sign": {"agree": 2, "disagree": 0}, "on_each_pair's_order": {"agree": 1, "disagree": 0}}, "rev-vdW-DF2 against r²SCAN+rVV10": {"on_each_member's_sign": {"agree": 2, "disagree": 0}, "on_each_pair's_order": {"agree": 1, "disagree": 0}, "mean_difference": 0.345, "mean_absolute_difference_as_percent_of_the_mean_size": 14.4, "mean_absolute_difference_in_changes_between_members_as_percent_of_their_mean_size": 12.3}, "optB88-vdW against r²SCAN+rVV10": {"on_each_member's_sign": {"agree": 2, "disagree": 0}, "on_each_pair's_order": {"agree": 1, "disagree": 0}, "mean_difference": 0.21, "mean_absolute_difference_as_percent_of_the_mean_size": 25.0, "mean_absolute_difference_in_changes_between_members_as_percent_of_their_mean_size": 25.0}}}]}